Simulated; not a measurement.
{"reaction": "RhCl(CO)2 + HF → RhHClF(CO)2", "what": "Oxidative addition in the gas: the metal inserts into the F–H bond of HF.", "about": "One reaction of two uncharged molecules in the gas. The first is a precursor for atomic layer or chemical vapour deposition, a fragment of one or the product of its earlier exchanges, and the other a co-reactant, etchant, by-product or radical that it may meet. Such reactions run where doses overlap, and are only analogues of those on a surface. The reaction was listed by rule, so the same pair may react faster in another way, and its molecules may never have been made. Each is taken as a monomer, though some, such as BH3 and many of Al's, dimerise. Formulas show which atoms are joined, and no multiple bonds.", "method": {"program": "PySCF 2.15.1, in Gaussian basis sets with density fitting. Elements beyond Kr have scalar-relativistic core potentials, and lighter ones no relativity.", "search": "The learned potential OrbMol-v2 searched each molecule's shapes, conformers and spins. It sought the path from random guesses with the bonds half made, and by drawing the free molecules together, and followed each saddle down on both sides. Isomers of one complex are taken to interconvert freely.", "structures": "The lowest few forms of each molecule and the lowest path's saddles were relaxed in ωB97X-D3(BJ), in def2-TZVP with def2-SVP on C and H. So were that path's intermediates, and the reactants' complex and the deepest one where the potential binds them by over 34 kJ/mol, in one whole spin. That functional also gave the harmonic vibrations (by finite differences), the dipoles, the Mayer bond orders and the Hirshfeld charges, whose free atoms are spherical, spin-restricted Hartree–Fock ones.", "energies": "Single points on those structures in def2-TZVPD, with no counterpoise correction. ωB97M-V is the main method, and each molecule has the spin that is lowest in it. Open shells are unrestricted, and so is a singlet saddle, pair's complex or molecule with a partly filled d shell, where ωB97X-D3(BJ) finds that lower. Those states were tested for stability only in that functional, from which the others start. The d⁰ molecules of Cr, Ru and Os were tested too, unless a doubt says otherwise, but are taken as open shells only where all four functionals prefer that by 8 kJ/mol or more, since exact exchange favours it. Other singlet molecules are restricted and untested. r²SCAN has no exact exchange, and usually puts barriers too low. Spin–orbit coupling is left out, but for the levels of free O, OH and halogen atoms, which are from separate first-order PBE0 runs in our DFT code.", "CCSD(T)": "On restricted Hartree–Fock orbitals with a frozen core, in def2-TZVPP, plus MP2's change on going to def2-QZVPP. It isn't extrapolated to a complete basis. Transition metals' outer s and p shells, and the d shells of Ga to Br and In to I, are correlated in these valence bases with no counterpoise correction, which overbinds their saddles and complexes (by up to 26 kJ/mol, or 39%, in a few tests in MP2).", "thermal_terms": "Ideal gases at 1 bar, of rigid rotors with unscaled harmonic vibrations, each in one conformer. The entropy of modes under about 100 cm⁻¹ is damped by Grimme's formula. All the methods share these terms.", "rates": "Transition-state theory from the free reactants over each saddle, with Eckart's tunnelling. That is in series with their meeting, as hard spheres 5 Å across, and with the products' parting, by detailed balance with such a meeting (or for a single product, with its falling apart at kT/h). They're forward rates, in the limit of high pressure, with any complex in a steady state. An error of 10 kJ/mol changes one eightfold at 300 °C. The shared entropies' error can be tenfold too, and isn't in the spread."}, "known_errors": ["Against measurements on small molecules, ωB97M-V missed three of our five marks. Its reaction enthalpies are off by 7 kJ/mol on average (8%) in 27 cases with no transition metal, which passed, and by 20 (24%) in 14 with one, which missed. Its 16 rates of abstraction are off threefold on average, which passed. Its 12 other rates are off twentyfold, and their changes between like cases by 106%, which missed. The worst are its only two of transition metals: Ti(NMe2)4 with NH3 is ten million times too slow, for no known reason, and Fe(CO)4 with H2, which changes spin, 20,000 times too fast. Its 20 activation energies are off by 7 kJ/mol (42%), which missed. In that order CCSD(T), which lacks that Ti case, is off by 6%, 16%, elevenfold, eightfold and 21%. Four more cases have no calculated rate. Nearly all the rates are of silanes and germanes, and none is of Mo, W, Ru, Rh or Ir, nor of an exchange between centres, a silylation, an addition to an oxo or a transfer of O.", "In 47 random cases with a rate, most of them small, a separate search from other random starts gave one over ten times higher in 1 (2%), by 300,000 times, and over ten times lower in 2.", "DFT refines only the potential's lowest saddle for a stage, unless that fails. "], "molecules": {"RhCl(CO)2": {"spin": "singlet", "charges_e": ["Rh +0.27"], "dipole_D": 3.4, "symmetry_number": 1}, "HF": {"spin": "singlet", "reacting_bonds": ["F–H 0.93 Å, order 0.97"], "charges_e": ["F -0.22"], "dipole_D": 1.9, "symmetry_number": 1}, "RhHClF(CO)2": {"spin": "singlet", "reacting_bonds": ["Rh–F 1.92 Å, order 0.67", "Rh–H 1.49 Å, order 0.94"], "charges_e": ["Rh +0.42"], "dipole_D": 6.15, "symmetry_number": 1}}, "the_parted_bond_in_the_product": "F–H 2.61 Å, order 0.00", "reaction_enthalpy_at_298_K_kJ_mol": {"ωB97M-V": 25.4, "PW6B95-D3(BJ)": 34.9, "PBE0-D3(BJ)": 33.9, "r²SCAN-D4": 1.3, "CCSD(T)": 34.4, "range": "33.6 kJ/mol, 129% of their mean size", "signs": "too near zero to tell"}, "of_which_zero_point_kJ_mol": 3.9, "reaction_entropy_at_298_K_J_mol_K": -137.5, "ωB97M-V_reaction_free_energy_at_1_bar_kJ_mol": {"100 °C": 76.8, "200 °C": 90.6, "300 °C": 104.2, "400 °C": 117.8}, "paths": [{"whole_spin": "singlet", "tries": 192, "path": "The lowest found. A lower one may exist.", "stages": [{"saddle_between": "the reactants' complex and the product, by descents in DFT", "imaginary_mode_cm-1": "814i", "enthalpy_over_the_free_reactants_at_298_K_kJ_mol": {"ωB97M-V": 57.7, "PW6B95-D3(BJ)": 60.2, "PBE0-D3(BJ)": 57.7, "r²SCAN-D4": 26.7, "CCSD(T)": 61.0, "range": "34.3 kJ/mol, 65% of their mean size", "signs": "agree"}, "of_which_zero_point_kJ_mol": -2.8, "entropy_at_298_K_J_mol_K": -139.7, "parting": ["F–H 2.59 Å, order 0.00"], "forming": ["Rh–F 1.92 Å, order 0.67", "Rh–H 1.58 Å, order 0.64"], "other_bonds_between_the_two": ["Cl–H 1.73 Å, order 0.36"], "charge_on_the_first_reactants_atoms_e": 0.32, "structure_Å": "Rh 0.00 0.00 0.00; C -1.19 1.49 -0.27; O -1.93 2.33 -0.36; C -0.25 -0.73 -1.73; O -0.39 -1.18 -2.76; Cl 0.86 -2.03 0.73; F 0.37 0.76 1.73; H -0.70 -1.30 0.56"}], "lowest_complexes_found": [{"what": "the reactants' complex", "enthalpy_over_the_free_reactants_at_298_K_kJ_mol": {"ωB97M-V": -77.3, "PW6B95-D3(BJ)": -71.5, "PBE0-D3(BJ)": -72.0, "r²SCAN-D4": -80.6, "range": "9.1 kJ/mol, 12% of their mean size", "signs": "agree"}, "entropy_at_298_K_J_mol_K": -140.7, "parting": ["F–H 0.98 Å, order 0.79"], "forming": ["Rh–F 2.20 Å, order 0.25", "Rh–H 2.33 Å, order 0.00"], "other_bonds_between_the_two": ["Cl–H 1.98 Å, order 0.19"], "charge_on_the_first_reactants_atoms_e": -0.03}]}], "rates": {"°C": [100, 200, 300, 400], "log10_rate_constant_cm3_per_molecule_and_s": {"ωB97M-V": [-21.6, -19.8, -18.5, -17.7], "PW6B95-D3(BJ)": [-21.9, -20.0, -18.8, -17.8], "PBE0-D3(BJ)": [-21.6, -19.8, -18.6, -17.7], "r²SCAN-D4": [-17.2, -16.3, -15.7, -15.2], "CCSD(T)": [-22.1, -20.1, -18.8, -17.9], "range": [4.9, 3.8, 3.1, 2.7]}, "ωB97M-V_log10_chance_per_collision": [-12.3, -10.5, -9.4, -8.5], "ωB97M-V_limited_at_300_°C_by": "a saddle", "ωB97M-V_tunnelling_factor_at_the_highest_saddle": [1.6, 1.3, 1.2, 1.2]}, "doubts": ["A single product has to lose its energy in collisions, so at a reactor's low pressure the rate can be far lower, or the product may fall apart in another way."], "run_times": ["search over shapes, conformers and spins, with the learned potential OrbMol-v2, 3 runs (2 to 8 atoms): 12 to 38 s each on 4 vCPUs (AMD EPYC).", "ωB97X-D3(BJ) relaxations and vibrations, and single points in four functionals, in PySCF, 2 runs (6 to 8 atoms): 1,873 to 4,582 s each on 16 vCPUs (AMD EPYC).", "ωB97X-D3(BJ) relaxations and vibrations, and single points in four functionals, in PySCF (2 atoms): 10 s on 4 vCPUs (AMD EPYC).", "search for a reaction's path, with the learned potential OrbMol-v2, 2 runs (8 atoms): 212 to 286 s each on 16 vCPUs (AMD EPYC).", "ωB97X-D3(BJ) saddle search and vibrations, and single points in four functionals, in PySCF (8 atoms): 1,054 s on 8 vCPUs (AMD EPYC).", "ωB97X-D3(BJ) relaxation of a complex, its vibrations, and single points in four functionals, in PySCF (8 atoms): 451 s on 8 vCPUs (AMD EPYC).", "CCSD(T) in a triple-zeta basis, and MP2 in that and a quadruple-zeta one, in PySCF, 2 runs (8 atoms): 812 to 1,147 s each on 16 vCPUs (AMD EPYC).", "CCSD(T) in a triple-zeta basis, and MP2 in that and a quadruple-zeta one, in PySCF (6 atoms): 564 s on 8 vCPUs (AMD EPYC).", "CCSD(T) in a triple-zeta basis, and MP2 in that and a quadruple-zeta one, in PySCF (2 atoms): 4 s on 4 vCPUs (AMD EPYC)."]}